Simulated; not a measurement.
{"subject": "Segregation of Sc to the Σ11 (332)[1-10] symmetric tilt boundary of Mo (bcc)", "series": ["Guests at the Σ11 (332)[1-10] symmetric tilt boundary of Mo (bcc), in which the guest changes", "Sc at the grain boundaries of Mo (bcc), in which the boundary changes", "Sc at the Σ11 (332)[1-10] symmetric tilt boundary of bcc metals, in which the host changes"], "method": "Plane-wave PAW r²SCAN, at a cutoff of 450 eV, with no spin–orbit coupling, zero-point energy or entropy. The periodic cell has 152 sites and one guest for every 0.93 nm² of the boundary, 10.3 Å from its images. Its size is fixed, and its second boundary, whose atoms are held, is 13.0 Å away. The learned potential PET-MAD proposed forms at the boundary from 21 starts. r²SCAN relaxed 6 of those forms, mostly the likeliest to be lowest. The perfect crystal, in a cell of 128 sites, was searched likewise. The starts had the guest both on sites and in holes, and an atom that it replaces goes to the perfect crystal. A guest beside a vacancy wasn't tried, and a large one may lie lower there. Relaxations ran to 0.015 eV/Å, looser than the program's default, on 4 k-points with a Gaussian smearing of 0.25 eV. Each energy is a single point on 24 k-points, at a smearing of 0.15 eV, with a search for lower electronic states, extrapolated to no smearing. In those the program solves a few k-points and interpolates to the rest, which isn't its default, and the search's trials take a coarser mesh. The other cells' meshes are about as dense. The other methods are such single points on r²SCAN's lowest structures, scaled to their own volume of Mo: PBEsol (300 eV, lengths × 0.9932) and RPBE (300 eV, lengths × 1.008). Neighbours are an element's atoms up to 1.25 times as far as its nearest. A segregation energy is a form's energy less that of the guest's lowest form in the perfect crystal, so a negative one means that the boundary binds it. Whether the guest would dissolve or precipitate isn't tested.", "known_errors": "In our tests on 14 cases in metals, twice the area moved the lowest segregation energy by 0.04 eV on average (6% of the mean size, and at most 0.20 eV), and the change in the work of separation by 0.05 eV on average (5% of the mean size, and at most 0.39 eV). Harder searches on other potentials found a form over 0.05 eV lower, in the bulk or at the boundary, in none of 40 random cases, and on the faces in 1 of 40.", "lab_check": "This sort missed its lab check, of segregation energies in metals. Differences between guests' enthalpies in one metal were off by 0.43 eV, or 139% of their measured size. The median of three of our higher-energy boundaries stood for a polycrystal. Ours is the lowest site's energy at 0 K, while a measurement is made hot, and averages over many sites.", "clean_boundary": {"method": "r²SCAN", "crystal": "bcc", "sigma": 11, "disorientation_deg": 50.48, "energy_J_m2": 1.934, "excess_volume_A": 0.22, "work_of_separation_J_m2": 4.58, "roomiest_hole_radius_A": 2.0, "roomiest_hole_radius_in_the_bulk_A": 1.76, "repeat_in_coincidence_cells": 1, "found_by": "A search of 5,443 trials on interatomic potentials, ranked by the learned PET-MAD, varied the grains' slide, the boundary's number of atoms and its repeat, at the crystal's composition. r²SCAN relaxed the lowest candidates, and this is the lowest of those that ended soundly, or the simplest that ties with it. Another form lies within 3% of its energy."}, "in_the_perfect_crystal": [{"form": "in place of Mo", "r²SCAN": {"site_without_the_guest": {"neighbours": "14 Mo at a mean 2.91 Å", "Voronoi_volume_A3": 15.6}, "guest_to_neighbours_A": {"Mo": [2.78, 2.78, 2.78, 2.78, 2.78, 2.78, 2.78, 2.78, 3.15, 3.15, 3.15, 3.15, 3.15, 3.15]}, "guest_Voronoi_volume_A3": 16.3, "largest_move_of_the_host_A": 0.05, "guest_Bader_charge_e": 1.36}}], "at_the_boundary": [{"form": "in place of Mo, 1.0 Å from the plane (the roomiest site)", "such_places_per_nm2": 8.59, "r²SCAN": {"site_without_the_guest": {"neighbours": "13 Mo at a mean 2.99 Å", "Voronoi_volume_A3": 17.8}, "guest_to_neighbours_A": {"Mo": [2.79, 2.79, 2.9, 2.91, 2.94, 2.95, 2.98, 3.1, 3.16, 3.19, 3.19, 3.35, 3.43, 3.44]}, "guest_Voronoi_volume_A3": 18.9, "largest_move_of_the_host_A": 0.16, "guest_Bader_charge_e": 1.44, "segregation_energy_eV": -0.55}}, {"form": "in place of Mo, 2.5 Å from the plane", "such_places_per_nm2": 8.59, "r²SCAN": {"site_without_the_guest": {"neighbours": "13 Mo at a mean 2.91 Å", "Voronoi_volume_A3": 16.5}, "guest_off_that_site_A": 0.33, "guest_to_neighbours_A": {"Mo": [2.76, 2.76, 2.85, 2.9, 2.9, 2.92, 2.93, 3.03, 3.07, 3.29, 3.29, 3.31, 3.31, 3.35]}, "guest_Voronoi_volume_A3": 18.5, "largest_move_of_the_host_A": 0.62, "guest_Bader_charge_e": 1.43, "segregation_energy_eV": -0.24}}, {"form": "in place of Mo, 3.8 Å from the plane", "such_places_per_nm2": 8.59, "r²SCAN": {"site_without_the_guest": {"neighbours": "14 Mo at a mean 2.91 Å", "Voronoi_volume_A3": 15.8}, "guest_to_neighbours_A": {"Mo": [2.76, 2.76, 2.76, 2.82, 2.82, 2.83, 2.9, 3.02, 3.02, 3.15, 3.22, 3.22, 3.22, 3.28]}, "guest_Voronoi_volume_A3": 17.2, "largest_move_of_the_host_A": 0.53, "guest_Bader_charge_e": 1.39, "segregation_energy_eV": 0.05}}, {"form": "in place of Mo, 3.1 Å from the plane (the tightest site)", "such_places_per_nm2": 8.59, "r²SCAN": {"site_without_the_guest": {"neighbours": "12 Mo at a mean 2.85 Å", "Voronoi_volume_A3": 15.3}, "guest_to_neighbours_A": {"Mo": [2.62, 2.74, 2.76, 2.77, 2.77, 2.78, 2.79, 2.79, 3.13, 3.13, 3.14, 3.14, 3.23, 3.23]}, "guest_Voronoi_volume_A3": 16.0, "largest_move_of_the_host_A": 0.08, "guest_Bader_charge_e": 1.33, "segregation_energy_eV": 0.29}}, {"form": "in place of Mo, 1.9 Å from the plane", "such_places_per_nm2": 8.59, "r²SCAN": {"site_without_the_guest": {"neighbours": "12 Mo at a mean 2.83 Å", "Voronoi_volume_A3": 15.5}, "guest_to_neighbours_A": {"Mo": [2.6, 2.72, 2.76, 2.77, 2.78, 2.78, 2.82, 2.83, 3.1, 3.13, 3.13, 3.14]}, "guest_Voronoi_volume_A3": 16.1, "largest_move_of_the_host_A": 0.49, "guest_Bader_charge_e": 1.32, "segregation_energy_eV": 0.52}}, {"form": "in place of Mo, 0.7 Å from the plane", "such_places_per_nm2": 8.59, "r²SCAN": {"site_without_the_guest": {"neighbours": "12 Mo at a mean 2.84 Å", "Voronoi_volume_A3": 15.6}, "guest_to_neighbours_A": {"Mo": [2.58, 2.66, 2.7, 2.81, 2.81, 2.88, 2.94, 3.02, 3.02, 3.03, 3.03, 3.18]}, "guest_Voronoi_volume_A3": 16.8, "largest_move_of_the_host_A": 0.14, "guest_Bader_charge_e": 1.29, "segregation_energy_eV": 0.69}}], "lowest_form": {"segregation_energy_eV": {"r²SCAN": -0.55, "PBEsol": -0.48, "RPBE": -0.52}, "agreement": "The methods agree on the sign. In r²SCAN, PBEsol and RPBE the boundary binds the guest. They span 0.07 eV, or 13% of the largest."}, "cohesion": {"method": "The cell is parted at the weakest cut that was found for the clean boundary (others may be as weak) by 13 Å of vacuum, with a dipole correction, and relaxed. The change in the work of separation is the guest's energy on the faces less that in its lowest form at the boundary (Rice and Wang's measure), so a positive one strengthens it and a negative one embrittles it. This is ideal brittle parting, with no plasticity, and it matters only as far as the guest gathers there. r²SCAN relaxed 2 of the potential's forms on the faces. Some places that would also draw an added Mo atom out of the perfect crystal aren't counted for an added guest.", "lab_check": "This sort passed its lab check, of the sign of a guest's effect on cohesion in metals. Most of those measurements are loose, and the size of the change is unchecked.", "with_the_guest_in_its_lowest_form_on_or_just_under_either_face": {"form": "in place of Mo, 0.4 Å beyond the outermost plane of a face", "r²SCAN": {"site_without_the_guest": {"neighbours": "7 Mo at a mean 2.78 Å"}, "guest_off_that_site_A": 0.42, "guest_to_neighbours_A": {"Mo": [2.81, 2.85, 2.91, 2.91, 3.12, 3.13, 3.26]}, "largest_move_of_the_host_A": 0.09, "guest_Bader_charge_e": 1.3, "change_in_work_function_eV": -0.27, "segregation_energy_eV": -1.55}, "change_in_work_of_separation_eV_per_guest": {"r²SCAN": -1.0, "PBEsol": -1.09, "RPBE": -0.9}, "at_this_coverage": {"r²SCAN": {"J_m2": -0.17, "percent_of_the_clean_work": -3.8}}, "agreement": "The methods agree on the sign. In r²SCAN, PBEsol and RPBE it lowers the work of separation of the boundary. They span 0.19 eV, or 17% of the largest."}, "with_the_guest_left_where_that_cut_finds_it": {"form": "in place of Mo, 0.2 Å beneath the outermost plane of a face", "r²SCAN": {"site_without_the_guest": {"neighbours": "9 Mo at a mean 2.80 Å"}, "guest_off_that_site_A": 0.39, "guest_to_neighbours_A": {"Mo": [2.82, 2.83, 2.91, 2.93, 2.93, 2.93, 3.12, 3.26, 3.26]}, "largest_move_of_the_host_A": 0.27, "guest_Bader_charge_e": 1.31, "change_in_work_function_eV": -0.18, "segregation_energy_eV": -0.92}, "change_in_work_of_separation_eV_per_guest": {"r²SCAN": -0.38, "PBEsol": -0.45, "RPBE": -0.33}, "at_this_coverage": {"r²SCAN": {"J_m2": -0.07, "percent_of_the_clean_work": -1.4}}, "agreement": "The methods agree on the sign. In r²SCAN, PBEsol and RPBE it lowers the work of this parting, which isn't the easiest. They span 0.12 eV, or 27% of the largest."}}, "structure": {"about": "The lowest form at the boundary, relaxed in r²SCAN, in Å, from the guest outwards. The boundary is normal to z.", "cell": [[8.912, 5.225, 0.0], [-8.912, 5.225, 0.0], [0.0, 0.0, 25.967]], "atoms": "Sc 0.00 0.00 0.00; Mo 2.37 -1.46 0.03; Mo -2.37 -1.47 0.03; Mo 2.26 1.25 1.32; Mo -2.26 1.25 1.32; Mo -2.26 1.44 -1.21; Mo 2.27 1.44 -1.22; Mo 0.00 -2.40 -1.76; Mo 0.00 -2.61 1.68; Mo 0.00 0.50 -3.12; Mo 0.00 2.69 1.72; Mo 0.00 0.30 3.18; Mo 0.00 2.84 -1.78; Mo -2.21 -0.92 -2.46; Mo 2.21 -0.92 -2.46; Mo 2.20 -1.12 2.54; Mo -2.21 -1.12 2.54; Mo -2.20 3.80 0.03; Mo 2.21 3.80 0.03; Mo -4.49 0.00 -0.29; Mo 4.49 -0.01 -0.30; Mo -2.23 -3.81 -1.21; Mo 2.23 -3.80 -1.21; Mo 2.23 1.74 3.84; Mo -2.23 1.74 3.84; Mo -2.22 1.92 -3.83; Mo 2.23 1.92 -3.83; Mo 0.00 -1.88 -4.46; Mo 0.00 -2.08 4.48; Mo 0.00 5.21 -0.25; Mo -4.48 -2.38 -1.79; Mo 4.49 -2.37 -1.79; Mo 4.47 -2.58 1.69; Mo -4.47 -2.58 1.70; Mo 4.45 0.28 3.15; Mo -4.46 0.28 3.15; Mo -4.46 0.48 -3.12; Mo 4.47 0.48 -3.12; Mo 0.00 3.15 4.48; Mo -2.23 -3.30 -3.82; Mo 2.24 -3.30 -3.82; Mo 0.00 3.35 -4.47; Mo -2.23 -0.45 -5.14; Mo 2.23 -0.45 -5.14; Mo 2.23 -3.49 3.84; Mo -2.23 -3.49 3.84; Mo 0.00 -4.72 -3.11; Mo 2.23 -0.66 5.18; Mo -2.23 -0.65 5.18; Mo 0.00 -4.92 3.15; Mo 0.00 0.77 5.83; Mo 0.00 0.98 -5.81; Mo -4.46 -1.88 -4.46; Mo 4.46 -1.88 -4.46; Mo 4.45 -2.08 4.48; Mo -4.46 -2.08 4.48; Mo 6.68 1.22 1.33; Mo -6.69 1.22 1.33; Mo -6.69 -0.92 -2.47; Mo 0.00 -4.24 -5.81; Mo 6.70 -0.92 -2.47; Mo 2.23 2.20 6.51; Mo -2.23 2.20 6.51; Mo 6.67 -1.12 2.56; Mo -6.68 -1.12 2.56; Mo 2.23 2.41 -6.49; Mo -2.23 2.41 -6.49; Mo 0.00 -1.38 -7.16; Mo 0.00 -4.45 5.83; Mo 0.00 -1.60 7.18; Mo 4.45 0.77 5.83; Mo -4.46 0.77 5.83; Mo 4.46 0.98 -5.82; Mo -4.46 0.98 -5.82; Mo 2.23 -2.82 -6.49; Mo -2.23 -2.82 -6.49; Mo 2.22 -3.03 6.51; Mo -2.23 -3.03 6.51; Mo 0.00 3.62 7.18; Mo 2.22 0.04 -7.81; Mo -2.23 0.04 -7.81; Mo 0.00 3.84 -7.16; Mo 2.22 -0.18 7.85; Mo -2.23 -0.18 7.85; Mo -6.69 -0.44 -5.14; Mo 6.69 -0.44 -5.14; Mo 6.68 -0.65 5.18; Mo -6.69 -0.65 5.18; Mo -4.46 -1.39 -7.16; Mo 4.46 -1.38 -7.16; Mo 4.45 -1.60 7.18; Mo -4.46 -1.60 7.18; Mo 0.00 1.25 8.53; Mo 0.00 1.47 -8.52; Mo 0.00 -3.75 -8.52; Mo 0.00 -3.98 8.53; Mo 4.45 1.25 8.53; Mo -4.46 1.25 8.53; Mo 2.23 -2.34 -9.15; Mo -2.23 -2.34 -9.15; Mo 4.45 1.47 -8.52; Mo -4.46 1.47 -8.52; Mo 2.22 -2.56 9.18; Mo -2.23 -2.56 9.18; Mo 2.22 2.67 9.18; Mo -2.23 2.67 9.18; Mo 2.23 2.88 -9.15; Mo -2.23 2.88 -9.15; Mo 0.00 -0.90 -9.85; Mo 0.00 -1.13 9.89; Mo 6.68 0.04 -7.81; Mo -6.69 0.04 -7.81; Mo 6.68 -0.18 7.85; Mo -6.69 -0.18 7.85; Mo 2.23 0.53 -10.43; Mo -2.23 0.53 -10.43; Mo 0.00 4.10 9.89; Mo 2.22 0.28 10.52; Mo -2.23 0.28 10.52; Mo 0.00 4.33 -9.85; Mo 4.45 -0.90 -9.85; Mo -4.46 -0.90 -9.85; Mo 4.45 -1.13 9.89; Mo -4.46 -1.13 9.89; Mo 0.00 1.72 11.21; Mo 0.00 1.99 -11.34; Mo 0.00 -3.50 11.22; Mo 0.00 -3.24 -11.34; Mo 2.23 -1.83 -11.65; Mo -2.23 -1.83 -11.65; Mo 2.23 -2.08 11.80; Mo -2.23 -2.08 11.80; Mo 4.45 1.72 11.22; Mo -4.46 1.72 11.22; Mo 2.23 3.40 -11.65; Mo -2.23 3.40 -11.65; Mo 4.45 1.99 -11.34; Mo -4.46 1.99 -11.34; Mo 6.68 0.53 -10.43; Mo -6.69 0.53 -10.43; Mo 2.23 3.15 11.80; Mo -2.23 3.15 11.80; Mo 6.68 0.28 10.52; Mo -6.69 0.28 10.52; Mo 0.00 -0.63 12.71; Mo 2.23 0.79 -12.95; Mo -2.23 0.79 -12.95; Mo 4.45 -0.63 12.71; Mo -4.46 -0.63 12.71; Mo 0.00 4.60 12.71; Mo 6.68 0.79 -12.95; Mo -6.69 0.79 -12.95"}, "run_times": ["relaxations with the learned potential PET-MAD, which propose the guest's sites, 3 runs (128 to 152 atoms): 83 to 110 s each on 16 vCPUs (AMD EPYC, Intel Xeon).", "r²SCAN relaxation, 15 runs (128 to 152 atoms): 177 to 1,985 s each on 8 vCPUs (AMD EPYC, AMD EPYC 9755, Intel Xeon).", "r²SCAN single point, with a search for lower electronic states, in the DFT code, 8 runs (128 to 152 atoms): 340 to 1,542 s each on 16 vCPUs (AMD EPYC, Intel Xeon, Intel Xeon 6975P-C).", "r²SCAN single point, with a search for lower electronic states, in the DFT code, 2 runs (128 to 152 atoms): 33 to 59 s each on one H200.", "PBEsol stresses of the perfect crystal, for its lattice, in the DFT code (1 atoms): 5 s on 16 vCPUs (AMD EPYC).", "PBEsol single point, with a search for lower electronic states, in the DFT code, 3 runs (128 to 152 atoms): 20 to 30 s each on one H200.", "PBEsol single point, with a search for lower electronic states, in the DFT code (128 atoms): 144 s on 16 vCPUs (AMD EPYC).", "RPBE stresses of the perfect crystal, for its lattice, in the DFT code (1 atoms): 4 s on 16 vCPUs (AMD EPYC).", "RPBE single point, with a search for lower electronic states, in the DFT code, 3 runs (128 to 152 atoms): 20 to 26 s each on one H200.", "RPBE single point, with a search for lower electronic states, in the DFT code (128 atoms): 100 s on 16 vCPUs (AMD EPYC).", "PBEsol single point, with a search for lower electronic states, in the DFT code, 3 runs (152 atoms): 26 to 51 s each on one H100.", "RPBE single point, with a search for lower electronic states, in the DFT code, 3 runs (152 atoms): 26 to 30 s each on one H100.", "r²SCAN relaxation (152 atoms): 21 s on one H200.", "r²SCAN relaxation, 3 runs (152 atoms): 21 to 26 s each on one H100.", "r²SCAN single point, with a search for lower electronic states, in the DFT code, 2 runs (152 atoms): 70 to 97 s each on one H100."]}